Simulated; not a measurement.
{"property": "nucleation of a metal on a surface: a small cluster, flat against heaped", "metal": "Sn", "atoms": 6, "substrate": "bare tetragonal W₂N(001), of the β-Mo₂N type", "series": ["Sn clusters on bare tetragonal W₂N(001), of the β-Mo₂N type, by the number of atoms", "Clusters of 6 atoms on bare tetragonal W₂N(001), of the β-Mo₂N type, by the metal", "Clusters of 6 Sn atoms, by the substrate"], "slab": "The slab was cut from the bulk crystal, with 4 atomic layers. The lowest 2 are held at the bulk's places. Its cell has 96 atoms. This ordered crystal is a model of the cubic phase, whose N atoms are disordered. So a structure in which the slab's atoms have moved far can count some of that gain as binding.", "method": "Plane-wave PAW DFT, with a dipole correction, a 3×3 k-mesh and 0.15 eV of Gaussian smearing, from which the energies are extrapolated to none. PBEsol (cutoff 510 eV) chose the structures. r²SCAN+rVV10 (510 eV) and RPBE (510 eV) relaxed those again wherever they give a value, with no wider search. All are on r²SCAN+rVV10's lattice. In the DFT code each final energy had a search for lower electronic states with collinear spins, which doesn't try every magnetic order. There is no spin–orbit, zero-point or thermal term, and no vibrations were calculated. The free atom is in each method's lowest state, which needn't be the real atom's.", "search": "The learned potentials PET-MAD-S v1.6.0 and PET-OMat-S v1.0.0 (with D3) and a third one relaxed 490 random, grown and altered starts, and any that split or came within 4.3 Å of its periodic image was dropped. PBEsol at 450 eV on a 2×2 k-mesh shifted off Γ began to relax 23 of their low structures, and went on with 8, of which 3 had the full settings. A potential also chose some of the relaxations' steps, but every structure here ends on DFT's own forces (at most 0.06 eV/Å, or 0.08 in the other relaxed methods).", "definitions": "A cluster is heaped if an atom sits on top of others, or stands over 1.2 Å above one and clearly further from the slab, so an upright one counts. Any other is called flat, and can be tilted, puckered or even three-dimensional. Either may be a saddle. One under which a bond of the slab has parted counts apart, as reacted. Reactions, alloying and defects weren't searched for. But for their difference, the energies are of the lower of flat and heaped, and a positive binding is a gain.", "known_errors": "This method missed our own marks against measurements. In r²SCAN+rVV10, dimers' binding on metals had a median error of 47% (0.09 eV; always guessing the measured median gives 34%), too strong in 6 of 14, with the right sign in 10 of 11 changes over 0.1 eV. Lone atoms' binding, nearly all on metals, had a median error of 26% (0.53 eV; always guessing the measured median gives 15%), too strong in 21 of 26, with the right sign in 48 of 62 changes over 0.1 eV. Whether the flat cluster of six is the lower gave the observed wetting in 50 of 59 pairs, and wrongly said 'wets' in 9 and 'does not wet' in 0, while guessing that metals alone are wetted gets 50. No nitride, silica or passivated face was among these. A search of twice the effort from another seed, on 25 random pairs of this sort, ended over 0.1 eV lower for 8 of 129 structures and as much higher for 1 (by at most 1.2 eV, or 11% of that one's binding against free atoms). It found 6 forms that the first hadn't, and missed 3. With a denser mesh (and a metal one layer thicker) or a wider sheet, the binding per atom of 12 clusters of four against free atoms moved by at most 0.09 eV (2%). Heaped less flat moved by at most 0.11 eV (10% of its mean size), but for one case whose new search missed the lowest heap, by 2.0 eV.", "doubts": ["Some of these results are doubtful; see the notes after them."], "energies_eV": {"heaped less flat, for the whole cluster (positive if flat is lower)": {"PBEsol": 0.02, "r²SCAN+rVV10": 0.0, "RPBE": 0.04}, "binding per atom, against lone adatoms": {"PBEsol": -0.39, "r²SCAN+rVV10": -0.42, "RPBE": -0.35}, "binding of the last atom, against a lone adatom": {"PBEsol": -1.02, "r²SCAN+rVV10": -1.06, "RPBE": -0.92}, "binding per atom, against free atoms": {"PBEsol": 4.59, "r²SCAN+rVV10": 4.52, "RPBE": 3.57}, "binding against two clusters, of 4 and 2 atoms": {"PBEsol": -0.17, "r²SCAN+rVV10": -0.22, "RPBE": -0.23}, "binding against two clusters, of 3 and 3 atoms": {"PBEsol": -0.36, "r²SCAN+rVV10": -0.43, "RPBE": -0.49}}, "agreement_on_the_sign": {"heaped less flat, for the whole cluster (positive if flat is lower)": "too close to tell, as a value is within 0.05 eV of zero", "binding per atom, against lone adatoms": "all 3 methods agree"}, "structures_in_PBEsol": {"surface_cell_ang": [[12.1, 0.0], [0.0, 12.1]], "flat": {"shape": "planar", "raised_atoms": 0, "distances_between_neighbours_ang": [3.28, 3.28, 3.29, 3.29, 3.35], "each_atom's_nearest_in_the_slab_ang": ["W 2.87, W 2.88, W 2.91", "W 2.87, W 2.88, W 2.91, W 3.00", "N 2.49", "W 2.87, W 2.88, W 2.91, W 3.00", "W 2.87, W 2.88, W 2.91", "N 2.49"], "heights_over_the_clean_slab's_highest_atom_but_H_ang": [1.73, 1.73, 2.06, 1.73, 1.73, 2.06], "largest_move_of_a_slab_atom_but_H_ang": 0.37, "bader_charge_e": 0.24, "atoms'_Hirshfeld_moments_muB": [0.0, 0.0, 0.0, 0.0, 0.0, 0.0], "moment_of_the_cell_muB": 0.0, "work_function_eV": 4.38, "binding_within_the_cluster_lifted_off_and_frozen_eV": 9.56, "binding_of_that_frozen_cluster_to_the_slab_eV": 17.96, "distance_to_its_periodic_image_ang": 4.5, "atoms_from_its_middle_ang": ["Sn 1.57 -4.43 -0.11", "Sn -1.57 4.43 -0.11", "Sn -1.18 1.18 0.22", "Sn -4.43 1.57 -0.11", "Sn 4.43 -1.57 -0.11", "Sn 1.19 -1.19 0.22"], "nearest_slab_atoms_ang": ["N 1.53 -1.53 -2.22", "N -1.53 1.53 -2.22", "W 0.07 3.13 -2.06", "W -3.13 -0.07 -2.06", "W 3.13 0.08 -2.06", "W -0.08 -3.13 -2.06", "W -5.99 2.98 -2.08", "W -2.98 5.99 -2.08", "W 5.99 -2.98 -2.08", "W 2.98 -5.99 -2.08", "W -3.01 3.01 -2.21", "W 3.01 -3.01 -2.21", "W 0.00 0.00 -2.19", "W -6.05 0.00 -2.09", "W 0.00 6.05 -2.09"]}, "heaped": {"shape": "three-dimensional", "raised_atoms": 1, "distances_between_neighbours_ang": [2.78, 2.78, 2.78, 2.78, 2.92], "each_atom's_nearest_in_the_slab_ang": ["W 2.81, W 2.84, W 2.91, W 3.01", "W 3.44", "W 2.81, W 2.84, W 2.91, W 3.01", "W 2.81, W 2.84, W 2.91, W 3.01", "W 2.81, W 2.84, W 2.91, W 3.01", "W 3.40"], "heights_over_the_clean_slab's_highest_atom_but_H_ang": [1.69, 3.12, 1.7, 1.7, 1.69, 3.07], "largest_move_of_a_slab_atom_but_H_ang": 0.25, "bader_charge_e": -0.34, "atoms'_Hirshfeld_moments_muB": [0.0, 0.0, 0.0, 0.0, 0.0, 0.0], "moment_of_the_cell_muB": 0.0, "work_function_eV": 4.31, "binding_within_the_cluster_lifted_off_and_frozen_eV": 12.18, "binding_of_that_frozen_cluster_to_the_slab_eV": 15.32, "distance_to_its_periodic_image_ang": 5.8, "atoms_from_its_middle_ang": ["Sn 0.06 3.16 -0.47", "Sn -1.06 1.06 0.96", "Sn -0.04 -3.18 -0.47", "Sn 3.18 0.04 -0.47", "Sn -3.16 -0.06 -0.47", "Sn 1.01 -1.01 0.91"], "nearest_slab_atoms_ang": ["W 1.53 -4.47 -2.40", "W 4.47 -1.53 -2.40", "W -4.45 1.51 -2.40", "W -1.51 4.45 -2.40", "W 1.48 4.54 -2.51", "W -4.54 -1.48 -2.51", "W 4.56 1.46 -2.51", "W -1.46 -4.56 -2.51", "W -1.64 -1.66 -2.36", "W 1.66 1.64 -2.36", "W -1.45 1.45 -2.43", "W 1.47 -1.47 -2.43"]}}, "lone_adatom": {"binding_against_the_free_atom_eV": {"PBEsol": 4.97, "r²SCAN+rVV10": 4.95, "RPBE": 3.92}, "in_PBEsol": {"each_atom's_nearest_in_the_slab_ang": ["W 2.82, W 2.82, W 2.88, W 2.88"], "heights_over_the_clean_slab's_highest_atom_but_H_ang": [1.64], "largest_move_of_a_slab_atom_but_H_ang": 0.08, "bader_charge_e": -0.13, "atoms'_Hirshfeld_moments_muB": [0.0], "moment_of_the_cell_muB": 0.0, "work_function_eV": 4.19}}, "free_atom's_unpaired_electrons": {"PBEsol": 2.0, "r²SCAN+rVV10": 2.0, "RPBE": 2.0}, "clean_slab_in_PBEsol": {"work_function_eV": 4.0}, "other_runs": "Those of the lone adatom, the clean slab and the other references are in this pair's record of two atoms, and each smaller cluster's in its own.", "notes_on_the_results": {"doubts": ["The program questioned the state or energy of the flat cluster in r²SCAN+rVV10 (unconfirmed_state), the heaped cluster in r²SCAN+rVV10 (unconfirmed_state) and the free atom in PBEsol (fractionally_occupied_shell).", "The clean slab is magnetic in r²SCAN+rVV10, which may be an artefact, and the energies there include whatever of that magnetism the metal quenches."]}, "run_times": ["relaxations with a learned potential, and not DFT, 5 runs (102 atoms): 1 to 25 s each on one shared H100.", "search for a cluster's structures on the learned potential PET-MAD-S v1.6.0 (102 atoms): 586 s on 8 vCPUs (Intel Xeon).", "search for a cluster's structures on the learned potential PET-OMat-S v1.0.0 (102 atoms): 533 s on 8 vCPUs (AMD EPYC).", "PBEsol points of a first look at a cluster, in the DFT code, 11 runs (102 atoms): 85 to 135 s each on 8 vCPUs (AMD EPYC, AMD EPYC 9755, Intel Xeon).", "PBEsol points of a first look at a cluster (first steps chosen on PET-OMat-S v1.0.0, corrected to them), in the DFT code, 6 runs (102 atoms): 93 to 200 s each on 8 vCPUs (AMD EPYC 9755, Intel Xeon).", "PBEsol points of a first look at a cluster (first steps chosen on PET-MAD-S v1.6.0, corrected to them), in the DFT code, 6 runs (102 atoms): 107 to 182 s each on 8 vCPUs (AMD EPYC, AMD EPYC 9755, Intel Xeon).", "PBEsol points that relax a cluster (first steps chosen on PET-OMat-S v1.0.0, corrected to them), in the DFT code, 3 runs (102 atoms): 157 to 564 s each on 8 vCPUs (AMD EPYC, Intel Xeon).", "PBEsol points that relax a cluster, in the DFT code, 2 runs (102 atoms): 135 to 196 s each on 8 vCPUs (AMD EPYC, Intel Xeon).", "PBEsol points that relax a cluster (first steps chosen on PET-MAD-S v1.6.0, corrected to them), in the DFT code, 3 runs (102 atoms): 236 to 735 s each on 8 vCPUs (Intel Xeon).", "PBEsol points that relax a cluster, with the search for lower states, in the DFT code (102 atoms): 638 s on 32 vCPUs (Intel Xeon).", "PBEsol points that relax a cluster, with the search for lower states (first steps chosen on PET-OMat-S v1.0.0, corrected to them), in the DFT code, 2 runs (102 atoms): 377 to 449 s each on 32 vCPUs (AMD EPYC, Intel Xeon).", "r²SCAN+rVV10 points that relax a cluster, with the search for lower states, in the DFT code (102 atoms): 7,124 s on 32 vCPUs (Intel Xeon).", "RPBE points that relax a cluster, with the search for lower states, in the DFT code (102 atoms): 767 s on 32 vCPUs (Intel Xeon).", "PBEsol single points of a cluster lifted off its slab, with the search for lower states, in the DFT code, 2 runs (6 atoms): 94 to 100 s each on 8 vCPUs (AMD EPYC).", "r²SCAN+rVV10 points that relax a cluster, with the search for lower states (first steps chosen on PET-OMat-S v1.0.0, corrected to them), in the DFT code (102 atoms): 4,625 s on 32 vCPUs (AMD EPYC).", "RPBE points that relax a cluster, with the search for lower states (first steps chosen on PET-OMat-S v1.0.0, corrected to them), in the DFT code (102 atoms): 912 s on 32 vCPUs (AMD EPYC)."]}